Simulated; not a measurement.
{"formula": "EuNb6Cl18", "space_group": "R-3", "property": "a calculation that gave no result", "of": {"calculation": "the analysis of the shells"}, "method": {"name": "the analysis of the shells, for the crystal as relaxed in r²SCAN+rVV10", "program": "dft"}, "notes": ["The remaining notes are on the crystal's structure and ground state.", "r²SCAN can make the volume of a compound of divalent Eu 5% too small."], "caution": "The crystal's structure or ground state is in some doubt; see the notes after the results.", "structure": {"cell": {"a": 9.269, "c": 25.642}, "sites": [["Eu", "3a", 0, 0, 0], ["Nb", "18f", 0.0343, 0.2004, 0.5476], ["Cl", "18f", 0.0416, 0.2646, 0.9379], ["Cl", "18f", 0.0392, 0.2294, 0.3911], ["Cl", "18f", 0.0651, 0.247, 0.1668]], "relaxed_in": "r²SCAN+rVV10", "starting_structure": "a guess, made by putting other elements into another crystal's structure, and relaxing or resizing it with learned potentials"}, "ground_state": {"method": "r²SCAN+rVV10", "program": "dft", "energy_above_hull_meV_per_atom": 33, "magnetic_order": "ferrimagnetic", "kind_of_order_is_decided_in_this_method": false}, "notes_on_the_results": {"notes": ["The DFT code has no result, since this run didn't finish.", "The remaining notes are on the crystal's structure and ground state.", "The magnetic order is undecided, since the lowest states are too close to rank with confidence.", "A non-collinear magnetic order, of which none was calculated, is likely to be lower.", "The ground state's Fermi level lies less than 0.1 eV above a gap of about 0.4 eV, with 2 electrons between them for every 50 atoms, and about 0.2 eV below a gap of about 0.8 eV, with 4 holes between them for every 50 atoms. r²SCAN puts europium's filled 4f states too high, which often closes a gap, and then makes its magnetic order unreliable. In that functional the crystal's electrons nearly fill whole bands, so the real one may well be a semiconductor.", "r²SCAN+rVV10 can choose the wrong magnetic order in a metal."]}, "run_times": {"this_calculation": ["r²SCAN+rVV10 single point with density of states (50 atoms, 60 k-points, 320-point k-mesh for the density of states, spin-polarised): 2.2 h on 32 vCPUs (Intel Xeon).", "r²SCAN+rVV10 single point with density of states, with its SCF unconverged, 2 runs (50 atoms, 196 k-points, 320-point k-mesh for the density of states, spin-polarised): 63 min to 2.5 h each on 32 vCPUs (Intel Xeon).", "r²SCAN+rVV10 single point with density of states, out of memory (50 atoms, 196 k-points, 320-point k-mesh for the density of states, spin-polarised): 4 s on 32 vCPUs (Intel Xeon).", "Together these used 184 vCPU-hours."]}}